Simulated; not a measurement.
{"formula": "YHf3Pd12", "space_group": "P4/mmm", "property": "orbital make-up of the electronic states", "method": {"name": "r²SCAN, with Löwdin's projections of the states", "program": "our DFT code", "known_error": "In our tests on 61 crystals, our DFT code and VASP agreed within 0.05 eV on a centre and 1 point on a share nine times in ten, but another choice of orbitals often changes a share by 10 to 60% of itself, and typically moves a centre by 0.1 eV, or by 0.3 for an early metal's d and 0.7 for a metal's p."}, "notes": ["Our DFT code projects the states on free atoms' orbitals, made orthogonal by Löwdin's method, and our own script averages over energy, so counts and shares are approximate.", "A shell's centre is the mean energy of the middle 80% of its filled states, over all its element's atoms, and its marks are the means around their 10% and 90% points. Its count includes its share of the bonds, so a formally empty shell has one too.", "Energies are from the Fermi level, and states are counted down to −12 eV, or −17 for Y 4d and Hf 5d. A shell may have gaps between its marks, so its centre is a mean and needn't be a level. Weight in a distant band can pull a mark far out, and the centre too.", "Densities of states are of both spins, and are converged to about 5%, except beside narrow peaks and in dips. Those at the Fermi level are averaged over about 0.1 eV, so beside a steep edge they take in its tail.", "The d shell of Y is wide enough to take in part of the neighbours' states, so its weight in the filled states and at the Fermi level can be too high.", "These states are calculated without spin–orbit coupling, which would split Hf 5d."], "caution": "Some of these results are doubtful; see the notes after them.", "structure": {"cell": {"a": 4.005, "c": 16.049}, "sites": [["Y", "1a", 0, 0, 0], ["Hf", "1b", 0, 0, 0.5], ["Hf", "2g", 0, 0, 0.2511], ["Pd", "1c", 0.5, 0.5, 0], ["Pd", "1d", 0.5, 0.5, 0.5], ["Pd", "2h", 0.5, 0.5, 0.2551], ["Pd", "4i", 0, 0.5, 0.1327], ["Pd", "4i", 0, 0.5, 0.3774]], "relaxed_in": "r²SCAN", "starting_structure": "a guess, made by putting other elements into another crystal's structure, and relaxing or resizing it with learned potentials"}, "values": {"filled_shells": {"Y 4d": {"electrons_per_atom": 2.0, "centre_eV": -3.06, "lower_mark_eV": -5.0, "upper_mark_eV": -0.8}, "Hf 5d": {"electrons_per_atom": 2.7, "centre_eV": -3.5, "lower_mark_eV": -5.5, "upper_mark_eV": -1.0}, "Pd 4d": {"electrons_per_atom": 9.3, "centre_eV": -3.37, "lower_mark_eV": -5.1, "upper_mark_eV": -1.6}}, "states_at_the_fermi_level_per_eV_per_atom": 0.091, "mean_states_per_eV_per_atom_in_ranges_from_the_fermi_level": {"−1.5 to 0 eV": 0.59, "−0.3 to 0 eV": 0.11, "0 to 0.3 eV": 0.074, "0 to 1.5 eV": 0.41}, "shares_at_the_fermi_level_percent": {"Hf 5d": 26, "Pd 4d": 14, "Y 4d": 7, "the rest": 53}, "states_at_the_fermi_level_per_eV_per_atom_of_its_element": {"Y 4d": 0.1, "Hf 5d": 0.13, "Pd 4d": 0.017}}, "ground_state": {"method": "r²SCAN", "program": "our DFT code", "energy_above_hull_meV_per_atom": 0, "magnetic_order": "none"}, "notes_on_the_results": {"notes": ["Within 1.5 eV of the Fermi level the density of states, per eV and atom and averaged over about 0.1 eV, is highest (1.67) at +1.30 eV. Within 1.5 eV of the Fermi level it is lowest (0.039) at +0.60 eV.", "The rest of the states lies in shells that aren't named, such as most elements' outer s, or in no orbital, as between the atoms. At the Fermi level it is so large that the named shells are a poor description. Most metals' empty p shells aren't projected on, so their neighbours' counts and shares take in part of that weight."]}, "run_times": {"this_property": ["Our DFT code, r²SCAN single point with density of states (16 atoms, 243 k-points, 1,024-point k-mesh for the density of states): 38 s on 16 vCPUs (Intel Xeon)."]}}